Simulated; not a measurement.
{"property": "wetting of a surface by a metal: the energies of its first pseudomorphic layers", "metal": "Rh", "substrate": "monolayer h-BN", "series": ["Whole layers on monolayer h-BN, by the metal", "Whole layers of Rh, by the substrate"], "slab": "It's one free-standing layer. Its cell has 2 atoms.", "method": "Plane-wave PAW DFT, with a dipole correction, a 19×19 k-mesh and 0.15 eV of Gaussian smearing, from which the energies are extrapolated to none. r²SCAN+rVV10 (cutoff 510 eV) chose the structures. PBEsol (510 eV) and rev-vdW-DF2 (510 eV) relaxed those again wherever they give a value, with no wider search. Each of these has its own lattice constant. In the DFT code each final energy had a search for lower electronic states with collinear spins, which doesn't try every magnetic order. There is no spin–orbit, zero-point or thermal term, and no vibrations were calculated. The free atom is in each method's lowest state, which needn't be the real atom's.", "search": "Each layer has one atom in the face's smallest cell. It was relaxed from several symmetric places on each of the lowest stacks so far. Each method then relaxed the best again from a shifted start with no symmetry, while the other places may be saddles. Structures in which the metal tears the sheet weren't searched for, and can lie lower. The face's smallest cell allows nothing with a longer period, such as a slightly denser or looser layer, a dislocation, a ripple, or an alloy or antiferromagnetic order within a layer, any of which could lie lower. The clean face is unreconstructed too, which favours wetting where the real one reconstructs.", "definitions": "A layer's energy is the best stack's with it less the best without it, for each atom, over the unstrained bulk metal. If the first is negative, a whole layer is lower than large islands on this bare surface, so the metal wets it in equilibrium. If it's positive, this pseudomorphic layer alone doesn't wet.", "known_errors": "This method missed our own mark against measurements. In r²SCAN+rVV10 the first layer's sign gave the observed growth in 29 of 35 pairs, and wrongly said 'wets' in 1 and 'does not wet' in 5, while guessing that metals alone are wetted gets 29. Most of the latter misses are cobalt's. Real growth needn't be in equilibrium, and no nitride or carbide was among those pairs. On twelve of their own faces, metals' layers, which should be zero, were within 0.04 eV of it (about 1% of their cohesive energies). The smallest cell can hold a layer that isn't stable. ", "layers'_energies_over_the_bulk_metal_eV": {"layer 1": {"r²SCAN+rVV10": 1.81, "PBEsol": 1.88, "rev-vdW-DF2": 1.78}, "layer 2": {"r²SCAN+rVV10": 0.19, "PBEsol": 0.05, "rev-vdW-DF2": 0.12}, "layer 3": {"r²SCAN+rVV10": 0.43, "PBEsol": 0.39, "rev-vdW-DF2": 0.43}}, "agreement_on_the_sign": {"layer 1": "all 3 methods agree", "layer 2": "all 3 methods agree", "layer 3": "all 3 methods agree"}, "first_layer's_change_of_the_surface_energy_J_per_m2": {"r²SCAN+rVV10": 5.37, "PBEsol": 5.56, "rev-vdW-DF2": 5.23}, "first_layer's_binding_against_free_atoms_eV": {"r²SCAN+rVV10": 3.97, "PBEsol": 4.79, "rev-vdW-DF2": 4.33}, "free_atom's_unpaired_electrons": {"r²SCAN+rVV10": 3.0, "PBEsol": 3.0, "rev-vdW-DF2": 3.0}, "bulk_metal_cohesive_energy_eV": {"r²SCAN+rVV10": 5.79, "PBEsol": 6.67, "rev-vdW-DF2": 6.11}, "in_r²SCAN+rVV10": {"surface_cell_ang": [[2.5, 0.0], [1.25, 2.165]], "bulk_metal": "fcc, with a = 3.788 Å", "principal_strains_of_the_layers_percent": {"against its own fcc (111)": [-6.7, -6.7]}, "clean_slab": {"highest_filled_and_lowest_empty_level_on_the_mesh_from_the_vacuum_eV": [-6.09, -0.84]}, "with 1 layer": {"neighbours_beneath_from_the_first_layer_up": ["1 N at 3.44 Å, 1 B at 3.70 Å and 2 B at 3.73 Å, and straight above N at a depth of 3.44 Å"], "top_layer's_other_places_over_this_one_eV": {"1 B at 3.38 Å and 3 N at 3.68 Å, and straight above B at a depth of 3.38 Å": 0.01, "1 B at 3.69 Å, 2 N at 3.71 Å, 2 B at 3.72 Å and 1 N at 3.73 Å": 0.02}, "bader_charges_from_the_first_layer_up_e": [0.0], "Hirshfeld_moments_from_the_first_layer_up_muB": [1.18], "top_layer's_d_band_centre_within_-10_to_8_eV_of_the_Fermi_level_eV": -1.99, "work_function_eV": 5.72, "atoms_ang": ["B -0.019 0.011 1.526", "N 1.231 0.732 1.518", "Rh 1.287 0.700 4.956"]}, "with 2 layers": {"neighbours_beneath_from_the_first_layer_up": ["1 N at 3.19 Å and 3 B at 3.49 Å, and straight above N at a depth of 3.19 Å", "3 Rh at 2.67 Å"], "bader_charges_from_the_first_layer_up_e": [0.0, 0.0], "Hirshfeld_moments_from_the_first_layer_up_muB": [0.0, 0.0], "top_layer's_d_band_centre_within_-10_to_8_eV_of_the_Fermi_level_eV": -2.34, "work_function_eV": 5.29, "atoms_ang": ["B 0.009 -0.005 1.639", "N 1.259 0.716 1.627", "Rh 1.259 0.716 4.813", "Rh 2.509 1.438 7.057"]}, "with 3 layers": {"neighbours_beneath_from_the_first_layer_up": ["1 N at 3.22 Å and 3 B at 3.52 Å, and straight above N at a depth of 3.22 Å", "3 Rh at 2.69 Å", "3 Rh at 2.68 Å, and straight above B at a depth of 7.73 Å"], "bader_charges_from_the_first_layer_up_e": [-0.03, 0.06, -0.03], "Hirshfeld_moments_from_the_first_layer_up_muB": [0.45, 0.25, 0.44], "top_layer's_d_band_centre_within_-10_to_8_eV_of_the_Fermi_level_eV": -2.33, "work_function_eV": 5.35, "atoms_ang": ["B 0.009 -0.005 1.593", "N 1.258 0.716 1.582", "Rh 1.260 0.716 4.802", "Rh 2.509 1.437 7.067", "Rh 3.759 2.159 9.328"]}}, "run_times": ["r²SCAN+rVV10 scan of a sheet's lattice constant in the DFT code (2 atoms): 7 s on 8 vCPUs (AMD EPYC).", "r²SCAN+rVV10 relaxation of a clean slab (2 atoms): 11 s on 16 vCPUs (AMD EPYC).", "r²SCAN+rVV10 relaxation of whole layers, with the search for lower states, in the DFT code, 14 runs (3 to 5 atoms): 47 to 357 s each on 8 vCPUs (AMD EPYC).", "r²SCAN+rVV10 relaxation of whole layers from a shifted start, with no symmetry, in the DFT code, 3 runs (3 to 5 atoms): 15 to 43 s each on 8 vCPUs (AMD EPYC).", "PBEsol scan of a sheet's lattice constant in the DFT code (2 atoms): 7 s on 8 vCPUs (AMD EPYC).", "PBEsol relaxation of a clean slab (2 atoms): 3 s on 16 vCPUs (AMD EPYC).", "PBEsol relaxation of whole layers, with the search for lower states, in the DFT code, 3 runs (3 to 5 atoms): 34 to 46 s each on 8 vCPUs (AMD EPYC, Intel Xeon).", "PBEsol relaxation of whole layers from a shifted start, with no symmetry, in the DFT code, 3 runs (3 to 5 atoms): 11 to 15 s each on 8 vCPUs (AMD EPYC).", "rev-vdW-DF2 scan of a sheet's lattice constant in the DFT code (2 atoms): 8 s on 8 vCPUs (AMD EPYC).", "rev-vdW-DF2 relaxation of a clean slab (2 atoms): 3 s on 16 vCPUs (AMD EPYC).", "rev-vdW-DF2 relaxation of whole layers, with the search for lower states, in the DFT code, 3 runs (3 to 5 atoms): 25 to 73 s each on 8 vCPUs (AMD EPYC).", "rev-vdW-DF2 relaxation of whole layers from a shifted start, with no symmetry, in the DFT code, 3 runs (3 to 5 atoms): 13 to 16 s each on 8 vCPUs (AMD EPYC).", "r²SCAN+rVV10 single point of a clean slab, with the search for lower states, in the DFT code (2 atoms): 10 s on 16 vCPUs (AMD EPYC).", "r²SCAN+rVV10 states of a free atom in the DFT code (1 atoms): 51 s on 8 vCPUs (AMD EPYC).", "r²SCAN+rVV10 relaxation of a bulk metal in the DFT code (1 atoms): 11 s on 8 vCPUs (AMD EPYC).", "PBEsol single point of a clean slab, with the search for lower states, in the DFT code (2 atoms): 9 s on 16 vCPUs (AMD EPYC).", "PBEsol states of a free atom in the DFT code (1 atoms): 18 s on 8 vCPUs (AMD EPYC).", "PBEsol relaxation of a bulk metal in the DFT code (1 atoms): 8 s on 8 vCPUs (AMD EPYC).", "rev-vdW-DF2 single point of a clean slab, with the search for lower states, in the DFT code (2 atoms): 11 s on 16 vCPUs (AMD EPYC).", "rev-vdW-DF2 states of a free atom in the DFT code (1 atoms): 38 s on 8 vCPUs (AMD EPYC).", "rev-vdW-DF2 relaxation of a bulk metal in the DFT code (1 atoms): 8 s on 8 vCPUs (AMD EPYC)."]}